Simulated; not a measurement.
{"subject": "Diffusion of O along the coincidence interface of Cu(111) with two sheets of graphene", "series": ["Solutes and the host's own atoms diffusing along the coincidence interface of Cu(111) with two sheets of graphene, in which the moving element changes", "Diffusion of O along interfaces of Cu (fcc), in which the liner or cap changes"], "method": "Plane-wave PAW r²SCAN+rVV10, at a cutoff of 540 eV, with no spin–orbit coupling, zero-point energy, tunnelling or entropy. The periodic cell has 136 sites and one defect, 8.7 Å from its images. Its size is fixed, as are the atoms at its second interface, 15.5 Å away through the Cu and 6.6 Å on the other side. The sheets were kept from sliding as a whole. The perfect crystal's cell has 108 sites, and meshes that are about as dense. A learned potential proposed the defect's forms and the hops between them, some of several atoms at once, from 4.5 Å into the Cu, where heights are negative, to 1.0 Å beyond the interface. The guest wasn't tried on the sites of the C or inside that, where it may lie lower. An optimiser of ours then relaxed on r²SCAN+rVV10's forces the forms that might be lowest, and the forms and saddles of the lowest routes, aiming at 0.03 eV/Å, on 6 k-points and with a Gaussian smearing of 0.25 eV. Those runs had no spin. Hops in which atoms pass from site to site in a ring round the cell were left out. Each relaxed hop was traced from end to end, in steps that move no atom by more than about 1 Å, so a short one may have no points but its ends and its top. No frequencies were calculated. Each energy is a single point on 36 k-points, with a search for lower electronic states, extrapolated from a smearing of 0.15 eV. There the program solves a few k-points and interpolates to the rest, and the search's trials take a coarser mesh. The other methods are such single points on r²SCAN+rVV10's deciding structures, on 36 k-points, scaled to their own volume of Cu: rev-vdW-DF2 (510 eV, lengths × 1.0138) and RPBE+D4 (510 eV, lengths × 0.998). Lengths, charges and moments are r²SCAN+rVV10's. A route is a chain of hops that carries O on without end, at least partly along the named direction, and its migration barrier is its highest point over that defect's lowest form. Each activation energy counts from the lowest state in its own cell, so where the interface binds the mover it can have a higher one than the crystal and still carry more. An activation energy adds the cost of forming that defect from the lowest state of O in the same cell, with the host's atoms taken from or given to the perfect crystal. O was made to travel only as an interstitial.", "known_errors": "In random cases without a gap, a second search, twice as hard and on another potential, changed the easiest direction's value by 0.03 eV on average (2% of the mean value), and by over 0.1 eV in 4 of 32, and the other direction's by 0.02 eV on average (1% of the mean value), and by over 0.1 eV in 3 of 32. In tests, mostly of metals' grain boundaries, a new search in a cell of about twice the area changed the easiest direction's value by 0.15 eV on average (8% of the mean value), and by over 0.1 eV in 7 of 12, and the other direction's by 0.13 eV on average (6% of the mean value), and by over 0.1 eV in 3 of 11. One ordered boundary or interface at 0 K isn't a real one, which is more disordered and has many routes.", "lab_check": "This sort missed its lab check, of activation energies along wires' interfaces. Differences between liners or caps were off by 0.39 eV, or 128% of their measured size. Real liners and caps are often amorphous, and ours are crystals.", "clean_interface": {"method": "r²SCAN+rVV10", "surface_cells_of_wire_and_partner": [12, 13], "angle_between_their_shortest_lattice_vectors_deg": 16.1, "wire_strain_percent": 0, "partner_principal_strains_percent": [-1.5, -1.5], "wire_thickness_A": 15.5, "partner_thickness_A": 6.6, "wire_atoms_in_a_full_layer": 12, "wire_atoms_added_at_the_interface": 0, "wires_outer_layers": [{"atoms": 12, "spacing_from_the_partners_first_layer_A": 3.26}], "pairs_across_the_interface": {"Cu-C": {"shortest_A": 3.28}}, "work_of_separation_J_m2": 0.49, "work_of_parting_one_layer_within_the_wire_J_m2": 3.25, "found_by": "learned potentials' searches over translations and the number of the wire's atoms, with the lowest forms relaxed in r²SCAN+rVV10. The orientation and termination were chosen, and the interface was kept sharp."}, "in_the_perfect_crystal": [{"defect": "O on a site", "searched": {"PET-MAD": {"starts": 5, "forms": 1}, "r²SCAN+rVV10": {"forms": 1}}, "forms": [{"form": "A", "O": {"neighbours_A": {"Cu": [2.01, 2.01, 2.01, 2.01]}, "next_atom_beyond_those_A": 2.69, "Voronoi_volume_A3": 10.7, "from_the_nearest_Cu_site_A": 0.92, "Bader_charge_e": -1.05}, "over_the_lowest_form_eV": {"r²SCAN+rVV10": 0.0}}], "lowest_form_over_the_lowest_state_of_O_here_eV": {"r²SCAN+rVV10": 0.29, "rev-vdW-DF2": 0.25, "RPBE+D4": 0.24}}, {"defect": "O as an interstitial", "searched": {"PET-MAD": {"starts": 23, "forms": 2, "paths": 8}, "r²SCAN+rVV10": {"forms": 2, "paths": 1}}, "forms": [{"form": "A", "O": {"neighbours_A": {"Cu": [1.96, 1.96, 1.96, 1.96, 1.96, 1.96]}, "next_atom_beyond_those_A": 3.12, "Voronoi_volume_A3": 7.5, "Bader_charge_e": -1.17}, "over_the_lowest_form_eV": {"r²SCAN+rVV10": 0.0}}, {"form": "B", "O": {"neighbours_A": {"Cu": [1.84, 1.84, 1.84, 1.85]}, "next_atom_beyond_those_A": 2.97, "Voronoi_volume_A3": 9.0, "Bader_charge_e": -1.08}, "over_the_lowest_form_eV": {"r²SCAN+rVV10": 0.49}}], "lowest_form_over_the_lowest_state_of_O_here_eV": {"r²SCAN+rVV10": 0.0, "rev-vdW-DF2": 0.0, "RPBE+D4": 0.0}, "main_hops": [{"hop": 1, "between_forms": ["A", "B"], "atoms_that_move_A": [["O", 1.54]], "O_at_the_top": {"neighbours_A": {"Cu": [1.84, 1.84, 1.84, 2.09]}, "next_atom_beyond_those_A": 2.48, "Voronoi_volume_A3": 8.5, "Bader_charge_e": -1.1}, "top_over_its_two_ends_eV": {"r²SCAN+rVV10": [0.63, 0.14]}, "top_over_the_lowest_form_eV": {"r²SCAN+rVV10": 0.63}}], "lowest_route_in_any_direction": {"hops_in_a_repeat": 2, "repeat_A": 2.52, "highest_hop": 1, "migration_barrier_eV": {"r²SCAN+rVV10": 0.63, "rev-vdW-DF2": 0.51, "RPBE+D4": 0.58}}}], "at_the_interface": [{"defect": "O on a site", "searched": {"PET-MAD": {"starts": 24, "forms": 13}, "r²SCAN+rVV10": {"forms": 8}}, "forms": [{"form": "A", "O": {"height_A": -1.48, "neighbours_A": {"Cu": [1.86, 2.0, 2.15, 2.15]}, "next_atom_beyond_those_A": 2.92, "Voronoi_volume_A3": 13.3, "from_the_nearest_Cu_site_A": 0.96, "Bader_charge_e": -1.05}, "over_the_lowest_form_eV": {"r²SCAN+rVV10": 0.0}}, {"form": "B", "O": {"height_A": -1.48, "neighbours_A": {"Cu": [1.86, 2.0, 2.14, 2.16]}, "next_atom_beyond_those_A": 2.92, "Voronoi_volume_A3": 13.3, "from_the_nearest_Cu_site_A": 0.97, "Bader_charge_e": -1.05}, "over_the_lowest_form_eV": {"r²SCAN+rVV10": 0.01}}, {"form": "C", "O": {"height_A": -1.49, "neighbours_A": {"Cu": [1.86, 1.99, 2.14, 2.19]}, "next_atom_beyond_those_A": 2.92, "Voronoi_volume_A3": 13.4, "from_the_nearest_Cu_site_A": 0.94, "Bader_charge_e": -1.05}, "over_the_lowest_form_eV": {"r²SCAN+rVV10": 0.02}}], "lowest_form_over_the_lowest_state_of_O_here_eV": {"r²SCAN+rVV10": 0.91, "rev-vdW-DF2": 0.86, "RPBE+D4": 0.83}}, {"defect": "O as an interstitial", "searched": {"PET-MAD": {"starts": 96, "forms": 17, "paths": 76}, "r²SCAN+rVV10": {"forms": 10, "paths": 4, "further_tops_looked_at": 3}}, "forms": [{"form": "A", "O": {"height_A": -0.65, "neighbours_A": {"Cu": [1.85, 1.85, 1.86]}, "next_atom_beyond_those_A": 2.47, "Voronoi_volume_A3": 11.8, "Bader_charge_e": -1.04}, "over_the_lowest_form_eV": {"r²SCAN+rVV10": 0.0}}, {"form": "B", "O": {"height_A": -0.66, "neighbours_A": {"Cu": [1.85, 1.85, 1.86]}, "next_atom_beyond_those_A": 2.56, "Voronoi_volume_A3": 11.8, "Bader_charge_e": -1.04}, "over_the_lowest_form_eV": {"r²SCAN+rVV10": 0.02}}, {"form": "C", "O": {"height_A": -0.65, "neighbours_A": {"Cu": [1.85, 1.86, 1.86]}, "next_atom_beyond_those_A": 2.56, "Voronoi_volume_A3": 11.7, "Bader_charge_e": -1.04}, "over_the_lowest_form_eV": {"r²SCAN+rVV10": 0.02}}, {"form": "D", "O": {"height_A": -0.66, "neighbours_A": {"Cu": [1.85, 1.85, 1.86]}, "next_atom_beyond_those_A": 2.48, "Voronoi_volume_A3": 11.9, "Bader_charge_e": -1.04}, "over_the_lowest_form_eV": {"r²SCAN+rVV10": 0.03}}, {"form": "E", "O": {"height_A": -0.63, "neighbours_A": {"Cu": [1.85, 1.86, 1.86]}, "next_atom_beyond_those_A": 2.48, "Voronoi_volume_A3": 11.7, "Bader_charge_e": -1.04}, "over_the_lowest_form_eV": {"r²SCAN+rVV10": 0.15}}, {"form": "F", "O": {"height_A": -0.63, "neighbours_A": {"Cu": [1.85, 1.86, 1.86]}, "next_atom_beyond_those_A": 2.65, "Voronoi_volume_A3": 11.6, "Bader_charge_e": -1.04}, "over_the_lowest_form_eV": {"r²SCAN+rVV10": 0.16}}], "lowest_form_over_the_lowest_state_of_O_here_eV": {"r²SCAN+rVV10": 0.0, "rev-vdW-DF2": 0.0, "RPBE+D4": 0.0}, "main_hops": [{"hop": 1, "between_forms": ["A", "E"], "atoms_that_move_A": [["O", 1.44]], "O_at_the_top": {"height_A": -0.69, "neighbours_A": {"Cu": [1.82, 1.82]}, "next_atom_beyond_those_A": 2.19, "Voronoi_volume_A3": 11.6, "Bader_charge_e": -1.04}, "top_over_its_two_ends_eV": {"r²SCAN+rVV10": [0.38, 0.24]}, "top_over_the_lowest_form_eV": {"r²SCAN+rVV10": 0.38}}, {"hop": 2, "between_forms": ["B", "E"], "atoms_that_move_A": [["O", 1.47]], "O_at_the_top": {"height_A": -0.69, "neighbours_A": {"Cu": [1.82, 1.82]}, "next_atom_beyond_those_A": 2.2, "Voronoi_volume_A3": 11.6, "Bader_charge_e": -1.04}, "top_over_its_two_ends_eV": {"r²SCAN+rVV10": [0.37, 0.24]}, "top_over_the_lowest_form_eV": {"r²SCAN+rVV10": 0.38}}, {"hop": 3, "between_forms": ["F", "B"], "atoms_that_move_A": [["O", 1.44]], "O_at_the_top": {"height_A": -0.69, "neighbours_A": {"Cu": [1.82, 1.82]}, "next_atom_beyond_those_A": 2.19, "Voronoi_volume_A3": 11.5, "Bader_charge_e": -1.04}, "top_over_its_two_ends_eV": {"r²SCAN+rVV10": [0.23, 0.38]}, "top_over_the_lowest_form_eV": {"r²SCAN+rVV10": 0.39}}, {"hop": 4, "between_forms": ["F", "D"], "atoms_that_move_A": [["O", 1.45]], "O_at_the_top": {"height_A": -0.7, "neighbours_A": {"Cu": [1.82, 1.82]}, "next_atom_beyond_those_A": 2.19, "Voronoi_volume_A3": 11.6, "Bader_charge_e": -1.04}, "top_over_its_two_ends_eV": {"r²SCAN+rVV10": [0.23, 0.36]}, "top_over_the_lowest_form_eV": {"r²SCAN+rVV10": 0.39}}], "lowest_route_along_[-101]": {"hops_in_a_repeat": 8, "repeat_A": {"[-101]": 7.55, "[1-21]": 4.36}, "highest_hop": 4, "migration_barrier_eV": {"r²SCAN+rVV10": 0.39, "rev-vdW-DF2": 0.39, "RPBE+D4": 0.37}}, "lowest_route_along_[1-21]": {"hops_in_a_repeat": 8, "repeat_A": {"[-101]": 7.55, "[1-21]": 4.36}, "highest_hop": 4, "migration_barrier_eV": {"r²SCAN+rVV10": 0.39, "rev-vdW-DF2": 0.39, "RPBE+D4": 0.37}}}], "result": {"in the perfect crystal": {"carried_in_r²SCAN+rVV10_by": "O as an interstitial", "activation_energy_eV": {"r²SCAN+rVV10": 0.63, "rev-vdW-DF2": 0.51, "RPBE+D4": 0.58}}, "along [-101]": {"carried_in_r²SCAN+rVV10_by": "O as an interstitial", "activation_energy_eV": {"r²SCAN+rVV10": 0.39, "rev-vdW-DF2": 0.39, "RPBE+D4": 0.37}}, "along [1-21]": {"carried_in_r²SCAN+rVV10_by": "O as an interstitial", "activation_energy_eV": {"r²SCAN+rVV10": 0.39, "rev-vdW-DF2": 0.39, "RPBE+D4": 0.37}}, "segregation_energy_eV_negative_if_bound": {"r²SCAN+rVV10": -1.73, "rev-vdW-DF2": -1.59, "RPBE+D4": -1.93}, "easiest_top_over_the_lowest_state_in_the_perfect_crystal_eV": {"r²SCAN+rVV10": -1.34, "rev-vdW-DF2": -1.2, "RPBE+D4": -1.56}, "easiest_direction_less_the_perfect_crystal_eV": {"r²SCAN+rVV10": -0.24, "rev-vdW-DF2": -0.12, "RPBE+D4": -0.21}, "agreement": "The methods agree on the sign. In r²SCAN+rVV10, rev-vdW-DF2 and RPBE+D4 the activation energy is lower along the interface. They span 0.12 eV, or 50% of the largest.", "with_the_segregation_energy_counted": {"about": "That difference plus the segregation energy is the change in the activation energy of the flux of O, while it's dilute and in equilibrium with the perfect crystal. A strongly bound one soon fills its sites, and then gains less.", "easiest_direction_less_the_perfect_crystal_eV": {"r²SCAN+rVV10": -1.97, "rev-vdW-DF2": -1.71, "RPBE+D4": -2.15}, "agreement": "The methods agree on the sign. In r²SCAN+rVV10, rev-vdW-DF2 and RPBE+D4 that flux has a lower activation energy along the interface. They span 0.44 eV, or 20% of the largest."}, "log10_rates": {"about": "The common logarithm of (kT/h) exp(−E/kT), per second, with that activation energy as E. The prefactor is assumed, and entropies and correlation are left out, so it may be off by a few powers of ten.", "at_100_C": {"easiest direction": {"r²SCAN+rVV10": 7.6, "rev-vdW-DF2": 7.6, "RPBE+D4": 7.9, "spread": 0.3}, "perfect crystal": {"r²SCAN+rVV10": 4.4, "rev-vdW-DF2": 6.0, "RPBE+D4": 5.1, "spread": 1.6}}, "at_400_C": {"easiest direction": {"r²SCAN+rVV10": 10.2, "rev-vdW-DF2": 10.2, "RPBE+D4": 10.4, "spread": 0.2}, "perfect crystal": {"r²SCAN+rVV10": 8.4, "rev-vdW-DF2": 9.3, "RPBE+D4": 8.8, "spread": 0.9}}}}, "structures": {"of": "O as an interstitial, at the interface, relaxed in r²SCAN+rVV10", "cell_A": [[7.5521, 4.3602, 0.0], [-7.5521, 4.3602, 0.0], [0.0, 0.0, 22.0995]], "interface_at_z_A": 11.05, "symbols": "Cu Cu Cu Cu Cu Cu Cu Cu Cu Cu Cu Cu C C C C C C C C C C C C C C C C C C C C C C C C C C Cu Cu Cu Cu Cu Cu Cu Cu Cu Cu Cu Cu Cu Cu Cu Cu Cu Cu Cu Cu Cu Cu Cu Cu Cu Cu Cu Cu Cu Cu Cu Cu Cu Cu Cu Cu Cu Cu Cu Cu Cu Cu Cu Cu Cu Cu Cu Cu Cu Cu Cu Cu Cu Cu Cu Cu Cu Cu Cu Cu Cu Cu Cu Cu Cu Cu Cu Cu Cu Cu Cu Cu C C C C C C C C C C C C C C C C C C C C C C C C C C O", "lowest_form_A": [[3.96, 5.72, 19.25], [2.7, -0.82, 19.25], [0.18, 7.9, 19.25], [6.48, -3.0, 19.25], [5.22, -0.82, 19.25], [1.45, 1.36, 19.25], [0.19, 3.54, 19.26], [6.48, 1.36, 19.26], [3.96, 1.36, 19.25], [2.7, 3.54, 19.25], [1.44, 5.73, 19.26], [5.22, 3.54, 19.25], [5.22, 5.0, 16.0], [4.83, 3.66, 16.0], [2.9, 5.67, 15.99], [2.51, 4.33, 15.99], [3.48, 3.32, 15.99], [3.09, 1.98, 15.99], [0.57, 6.34, 15.98], [0.19, 5.0, 15.98], [1.15, 3.99, 15.98], [0.77, 2.65, 15.99], [1.73, 1.64, 15.99], [1.35, 0.3, 15.99], [5.8, 2.65, 15.99], [5.41, 1.31, 15.99], [6.38, 0.3, 15.98], [6.0, -1.04, 15.99], [6.96, -2.05, 15.99], [6.58, -3.39, 16.0], [7.54, 4.33, 15.99], [7.16, 2.98, 15.99], [4.06, 0.97, 15.99], [3.67, -0.37, 15.99], [4.64, -1.38, 15.99], [4.25, 6.0, 16.0], [2.32, -0.7, 15.99], [1.93, 6.67, 15.99], [5.22, 5.0, 21.28], [3.96, -1.54, 21.28], [1.44, 7.18, 21.28], [0.18, 0.64, 21.28], [6.48, -1.54, 21.28], [2.7, 0.64, 21.28], [1.45, 2.82, 21.28], [0.18, 5.0, 21.28], [5.22, 0.63, 21.28], [3.96, 2.82, 21.28], [2.7, 5.0, 21.28], [6.48, 2.82, 21.28], [6.48, 4.27, 1.22], [5.22, -2.27, 1.22], [2.7, 6.45, 1.22], [1.45, -0.09, 1.22], [0.19, 2.09, 1.22], [3.96, -0.09, 1.22], [2.71, 2.09, 1.22], [1.45, 4.28, 1.22], [6.48, -0.09, 1.22], [5.22, 2.09, 1.22], [3.96, 4.27, 1.22], [0.19, 6.45, 1.22], [0.19, 7.91, 3.27], [6.48, -2.99, 3.26], [3.96, 5.73, 3.26], [2.7, -0.81, 3.27], [1.45, 1.37, 3.27], [5.22, -0.81, 3.27], [3.96, 1.36, 3.27], [2.71, 3.55, 3.27], [0.19, 3.55, 3.27], [6.48, 1.36, 3.27], [5.22, 3.55, 3.26], [1.45, 5.72, 3.27], [1.45, 7.18, 5.32], [0.19, 0.64, 5.32], [5.22, 5.0, 5.31], [3.96, -1.54, 5.31], [2.7, 0.64, 5.33], [6.48, -1.54, 5.31], [5.22, 0.64, 5.32], [3.97, 2.82, 5.32], [1.45, 2.82, 5.32], [0.19, 5.0, 5.33], [6.48, 2.82, 5.31], [2.71, 5.0, 5.31], [2.7, 6.46, 7.37], [1.44, -0.08, 7.36], [6.48, 4.28, 7.36], [5.22, -2.27, 7.36], [3.96, -0.1, 7.36], [0.2, 2.1, 7.37], [6.49, -0.1, 7.36], [5.22, 2.09, 7.37], [2.72, 2.1, 7.36], [1.46, 4.28, 7.36], [0.18, 6.46, 7.36], [3.97, 4.28, 7.36], [3.86, 5.78, 9.41], [2.68, -0.79, 9.39], [0.21, 7.9, 9.38], [6.59, -2.93, 9.41], [5.22, -0.79, 9.38], [1.48, 1.38, 9.39], [0.21, 3.57, 9.39], [6.49, 1.34, 9.39], [3.96, 1.34, 9.39], [2.68, 3.53, 9.38], [1.42, 5.73, 9.39], [5.22, 3.43, 9.41], [5.22, 5.0, 12.86], [3.86, 4.66, 12.82], [2.9, 5.66, 12.76], [1.54, 5.33, 12.71], [3.48, 3.32, 12.76], [2.12, 2.98, 12.71], [0.57, 6.34, 12.71], [6.77, 1.64, 12.71], [1.15, 3.99, 12.71], [7.35, -0.71, 12.71], [1.73, 1.64, 12.69], [0.38, 1.31, 12.73], [5.8, 2.65, 12.76], [4.44, 2.31, 12.73], [6.38, 0.3, 12.71], [5.03, -0.04, 12.71], [6.96, -2.05, 12.76], [5.6, -2.38, 12.82], [7.54, 4.32, 12.76], [6.19, 3.99, 12.82], [4.06, 0.97, 12.69], [2.7, 0.64, 12.68], [4.64, -1.38, 12.76], [3.28, -1.71, 12.73], [2.31, -0.71, 12.69], [0.96, 7.68, 12.71], [5.23, 5.0, 10.4]], "top_of_the_easiest_route_A": [[3.96, 5.72, 19.25], [2.7, -0.82, 19.25], [0.18, 7.9, 19.25], [6.48, -3.0, 19.25], [5.22, -0.82, 19.25], [1.45, 1.36, 19.25], [0.19, 3.54, 19.26], [6.48, 1.36, 19.26], [3.96, 1.36, 19.25], [2.7, 3.54, 19.25], [1.44, 5.73, 19.26], [5.22, 3.54, 19.25], [5.22, 5.0, 16.0], [4.83, 3.66, 16.0], [2.9, 5.67, 15.99], [2.51, 4.33, 15.99], [3.48, 3.32, 15.99], [3.09, 1.98, 15.99], [0.57, 6.34, 15.98], [0.19, 5.0, 15.98], [1.15, 3.99, 15.98], [0.77, 2.65, 15.99], [1.73, 1.64, 15.99], [1.35, 0.3, 15.99], [5.8, 2.65, 15.99], [5.41, 1.31, 15.99], [6.38, 0.3, 15.98], [6.0, -1.04, 15.99], [6.96, -2.05, 15.99], [6.58, -3.39, 16.0], [7.54, 4.33, 15.99], [7.16, 2.98, 15.99], [4.06, 0.97, 15.99], [3.67, -0.37, 15.99], [4.64, -1.38, 15.99], [4.25, 6.0, 16.0], [2.32, -0.7, 15.99], [1.93, 6.67, 15.99], [5.22, 5.0, 21.28], [3.96, -1.54, 21.28], [1.44, 7.18, 21.28], [0.18, 0.64, 21.28], [6.48, -1.54, 21.28], [2.7, 0.64, 21.28], [1.44, 2.82, 21.28], [0.18, 5.0, 21.28], [5.22, 0.64, 21.28], [3.96, 2.82, 21.28], [2.7, 5.0, 21.28], [6.48, 2.82, 21.28], [6.48, 4.28, 1.22], [5.22, -2.27, 1.22], [2.71, 6.45, 1.22], [1.45, -0.09, 1.22], [0.19, 2.1, 1.23], [3.97, -0.09, 1.22], [2.71, 2.09, 1.22], [1.45, 4.27, 1.22], [6.48, -0.09, 1.22], [5.23, 2.1, 1.22], [3.96, 4.27, 1.22], [0.19, 6.46, 1.22], [0.19, 7.91, 3.26], [6.48, -2.99, 3.28], [3.97, 5.72, 3.27], [2.71, -0.82, 3.26], [1.45, 1.37, 3.26], [5.23, -0.82, 3.28], [3.97, 1.36, 3.26], [2.7, 3.54, 3.26], [0.19, 3.55, 3.28], [6.48, 1.37, 3.27], [5.23, 3.55, 3.27], [1.44, 5.72, 3.27], [1.45, 7.18, 5.3], [0.19, 0.65, 5.31], [5.22, 5.01, 5.33], [3.97, -1.54, 5.32], [2.71, 0.64, 5.3], [6.49, -1.54, 5.36], [5.23, 0.64, 5.32], [3.97, 2.82, 5.3], [1.44, 2.81, 5.31], [0.18, 5.0, 5.34], [6.49, 2.83, 5.31], [2.7, 4.99, 5.3], [2.7, 6.42, 7.33], [1.45, -0.09, 7.34], [6.5, 4.31, 7.34], [5.22, -2.24, 7.41], [3.96, -0.08, 7.34], [0.22, 2.08, 7.41], [6.46, -0.09, 7.41], [5.26, 2.12, 7.33], [2.71, 2.09, 7.34], [1.43, 4.25, 7.34], [0.2, 6.46, 7.35], [3.97, 4.26, 7.35], [3.96, 5.69, 9.38], [2.58, -1.02, 9.34], [0.15, 7.92, 9.37], [6.49, -2.94, 9.42], [5.12, -0.75, 9.5], [1.52, 1.33, 9.46], [0.16, 3.52, 9.42], [6.52, 1.39, 9.4], [4.09, 1.59, 9.35], [2.68, 3.58, 9.37], [1.4, 5.65, 9.38], [5.27, 3.64, 9.37], [5.22, 5.0, 12.71], [3.86, 4.67, 12.71], [2.89, 5.68, 12.72], [1.54, 5.34, 12.71], [3.47, 3.33, 12.73], [2.12, 2.99, 12.73], [0.57, 6.35, 12.71], [6.77, 1.65, 12.72], [1.15, 4.0, 12.7], [7.35, -0.7, 12.71], [1.73, 1.65, 12.77], [0.38, 1.32, 12.73], [5.8, 2.66, 12.73], [4.44, 2.32, 12.77], [6.38, 0.31, 12.73], [5.02, -0.02, 12.79], [6.96, -2.04, 12.71], [5.6, -2.37, 12.72], [7.54, 4.33, 12.73], [6.18, 4.0, 12.71], [4.06, 0.98, 12.84], [2.7, 0.64, 12.84], [4.64, -1.37, 12.77], [3.28, -1.7, 12.78], [2.31, -0.7, 12.81], [0.96, 7.69, 12.75], [3.37, 0.26, 10.35]]}, "run_times": ["r²SCAN+rVV10 stresses of the perfect crystal, for its lattice, in the DFT code (1 atoms): 5 s on 16 vCPUs (AMD EPYC).", "search for forms and paths on the learned potential PET-MAD, 12 runs (108 to 137 atoms): 2 to 405 s each on 8 vCPUs (AMD EPYC, Intel Xeon).", "search for forms and paths on the learned potential PET-MAD (137 atoms): 932 s on 16 vCPUs (Intel Xeon).", "force constants on the learned potential PET-MAD, from which DFT's optimiser starts, 8 runs (136 to 137 atoms): 62 to 149 s each on 8 vCPUs (AMD EPYC, Intel Xeon).", "r²SCAN+rVV10 relaxations of forms, paths and saddles in the DFT code, 8 runs (136 to 137 atoms): 18 to 121 s each on one H100.", "r²SCAN+rVV10 single point, with a search for lower electronic states, in the DFT code, 16 runs (108 to 137 atoms): 465 to 896 s each on 16 vCPUs (AMD EPYC, AMD EPYC 9755, Intel Xeon, Intel Xeon 6975P-C).", "rev-vdW-DF2 stresses of the perfect crystal, for its lattice, in the DFT code (1 atoms): 6 s on 16 vCPUs (AMD EPYC).", "rev-vdW-DF2 single point, with a search for lower electronic states, in the DFT code, 10 runs (108 to 137 atoms): 300 to 569 s each on 16 vCPUs (AMD EPYC, AMD EPYC 9755, Intel Xeon, Intel Xeon 6975P-C).", "RPBE+D4 stresses of the perfect crystal, for its lattice, in the DFT code (1 atoms): 6 s on 16 vCPUs (AMD EPYC).", "RPBE+D4 single point, with a search for lower electronic states, in the DFT code, 10 runs (108 to 137 atoms): 264 to 596 s each on 16 vCPUs (AMD EPYC, AMD EPYC 9755, Intel Xeon, Intel Xeon 6975P-C).", "r²SCAN+rVV10 relaxations of forms, paths and saddles in the DFT code, 5 runs (108 to 137 atoms): 200 to 1,749 s each on 8 vCPUs (AMD EPYC, AMD EPYC 9755).", "rev-vdW-DF2 single point, with a search for lower electronic states, in the DFT code (108 atoms): 25 s on one H100.", "RPBE+D4 single point, with a search for lower electronic states, in the DFT code (108 atoms): 31 s on one H100.", "r²SCAN+rVV10 single point, with a search for lower electronic states, in the DFT code, 3 runs (109 atoms): 38 to 49 s each on one H100."]}